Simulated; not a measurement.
{"formula": "Ge2SiS4", "space_group": "P2_1/c", "property": "Bader charges", "method": {"name": "r²SCAN+rVV10, with Bader's analysis of the density", "program": "our DFT code", "known_error": "In our tests on over 100 crystals, our DFT code's and VASP's mean charges of an element differed by 0.01 e in the median, and by about 0.3 e at most, in perchlorates, where our DFT code's match a calculation with all the electrons."}, "notes": ["Sites are numbered by element in the order of the structure's list, and are given only where an element's atoms differ by 0.05 e or more.", "A Bader charge is not an oxidation state: in a salt it's usually smaller, and in an alloy it also counts how the atoms share the space.", "Our own script averages the atoms' charges, and gives any maximum of the density on a bond between two like atoms of a non-metal or metalloid to those atoms.", "The remaining notes are on the crystal's structure and ground state.", "The gap in r²SCAN+rVV10 is typically 20 to 30% too narrow, by our tests."], "values": {"mean_charges_e": {"Ge": 0.93, "Si": 2.7, "S": -1.14}, "charges_of_unlike_sites_e": {"S1": -1.16, "S2": -1.13, "S3": -1.11, "S4": -1.16}, "mean_basin_volumes_Å3": {"Ge": 20.8, "Si": 5.6, "S": 28.9}}, "structure": {"cell": {"a": 8.015, "b": 8.38, "c": 10.923, "beta": 117.37}, "sites": [["Ge", "4e", 0.0347, 0.1679, 0.2803], ["Ge", "4e", 0.4754, 0.747, 0.9026], ["Si", "4e", 0.1997, 0.7179, 0.5298], ["S", "4e", 0.0659, 0.1902, 0.6043], ["S", "4e", 0.1939, 0.6237, 0.7101], ["S", "4e", 0.2487, 0.5411, 0.4064], ["S", "4e", 0.4319, 0.6296, 0.0857]], "relaxed_in": "r²SCAN+rVV10", "starting_structure": "a guess, made by putting other elements into another crystal's structure, and relaxing or resizing it with learned potentials"}, "ground_state": {"method": "r²SCAN+rVV10", "program": "our DFT code", "energy_above_hull_meV_per_atom": 56, "magnetic_order": "none"}, "run_times": {"this_property": ["Our DFT code, r²SCAN+rVV10 single point with Bader charges (28 atoms, 60 k-points): 22 s on 16 vCPUs (AMD EPYC)."]}}